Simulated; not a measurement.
{"formula": "Fr2SrNb2O7", "space_group": "C2/m", "property": "band gap", "method": {"name": "HSE06, without phonons or spin–orbit coupling, but for the values that name the coupling", "program": "dft", "known_error": "In our tests on 25 oxides of early transition metals to which it gave 2 to 4 eV, HSE06 missed the measured gap, mostly an edge of absorption, by 0.4 eV on average, and was usually too wide."}, "notes": ["The change that spin–orbit coupling makes to the gap is from HSE06 made self-consistent with it.", "Coordinates of k are in the reciprocal axes of the conventional cell.", "The remaining notes are on the crystal's structure and ground state.", "Nearly all the compounds of Fr from which the hull is built are copies of like elements' compounds, so a missing competing phase is likelier than usual."], "structure": {"cell": {"a": 5.723, "b": 5.717, "c": 12.845, "beta": 102.62}, "sites": [["Fr", "4i", 0.189, 0, 0.3745], ["Sr", "2a", 0, 0, 0], ["Nb", "4i", 0.4037, 0, 0.8347], ["O", "2b", 0, 0.5, 0], ["O", "4i", 0.3467, 0, 0.6876], ["O", "8j", 0.1785, 0.2502, 0.849]], "relaxed_in": "r²SCAN", "starting_structure": "a guess, made by putting other elements into another crystal's structure, with its cell estimated from like compounds, by learned potentials and a fit to DFT's volumes"}, "values": {"band_gap_eV": 3.16, "gap_type": "indirect", "valence_top_at": "zone-boundary point k = (1, 0, −0.5)", "conduction_bottom_at": "zone-boundary point k = (0, 0, 0.5)", "least_direct_gap_eV": 3.81, "least_direct_gap_at": "Γ", "band_gap_with_spin_orbit_eV": 3.14, "least_direct_gap_with_spin_orbit_eV": 3.73}, "ground_state": {"method": "r²SCAN", "program": "dft", "energy_above_hull_meV_per_atom": 9, "band_gap_eV": 2.22, "band_gap_with_spin_orbit_eV": 2.2, "magnetic_order": "none"}, "run_times": {"this_property": ["HSE06 single point with band energies, 2 runs (12 atoms): 24 s (48 k-points, bands at 3 k-points) and 24 s (18 k-points, bands at 1 k-point) on 16 vCPUs (Intel Xeon).", "HSE06+SOC single point with band energies (12 atoms, 18 k-points, bands at 1 k-point): 3.6 min on 32 vCPUs (Intel Xeon).", "Together these used 2.1 vCPU-hours."]}}